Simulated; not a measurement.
{"material": "amorphous Si₈₃Mg₁₁La₆ oxide", "family": "silicate, aluminate and oxynitride glasses", "design": {"Al": 0, "Mg": 11, "Sr": 0, "La": 6, "Y": 0, "Sc": 0, "Ta": 0, "Ti": 0, "nitrogen": 0}, "nominal_atomic_percent": {"Si": 29.02, "Mg": 3.85, "La": 2.1, "O": 65.03}, "method": "One small cell of this glass, which a learned potential quenched from the melt. r²SCAN in the DFT code relaxed the atoms without spin, in a cell whose volume the potential had set, and HSE06 was run on the result. A gap lies between a cell's highest filled and lowest empty levels at Γ, so tail and defect states count. The formation energy is from the elements' crystals and O₂ and N₂ molecules, with no correction. The quench is many orders of magnitude faster than any real melt's, and the glass has no hydrogen or pores, so a deposited film may be denser or lighter. This composition may crystallise or unmix when it is really melted.", "check_against_measurements": "None of these values has been checked against measurements.", "atoms_in_the_cell": {"La": 2, "Mg": 3, "O": 52, "Si": 23}, "shows_crystalline_order": false, "formation_energy_ev_per_atom": -2.966, "r2scan_gap_ev": 4.567, "hse06_gap_ev": 5.92, "relaxation": {"converged": true, "steps": 6, "energy_change_ev": -0.092, "largest_force_left_ev_per_angstrom": 0.057}, "structure_from_the_learned_potential": {"cubic_cell_side_angstrom": 10.597, "positions_angstrom": {"La": [[10.338, 5.034, 9.09], [6.179, 4.871, 1.914]], "Mg": [[2.771, 6.467, 7.16], [5.331, 7.983, 10.123], [2.436, 7.936, 9.66]], "O": [[8.094, 9.489, 4.905], [9.118, 2.634, 9.981], [8.568, 6.885, 5.338], [7.284, 0.703, 3.155], [7.374, 0.474, 0.577], [2.41, 8.286, 3.145], [10.31, 2.728, 1.842], [1.274, 1.345, 0.325], [2.55, 2.629, 2.264], [9.358, 2.762, 7.468], [4.026, 6.885, 8.789], [1.514, 0.127, 7.5], [8.514, 9.126, 9.66], [3.824, 4.764, 10.517], [4.112, 1.437, 3.994], [1.8, 9.446, 10.504], [4.764, 3.934, 3.395], [6.973, 3.12, 8.348], [3.872, 7.854, 0.806], [7.609, 8.38, 7.284], [10.049, 9.18, 7.423], [7.867, 0.728, 8.594], [6.133, 0.486, 5.458], [2.967, 3.607, 5.372], [6.047, 7.809, 5.259], [3.414, 0.356, 1.476], [2.52, 5.922, 1.928], [5.916, 9.627, 9.544], [1.376, 3.968, 0.391], [5.348, 1.973, 1.736], [1.848, 8.069, 7.764], [2.246, 2.608, 7.754], [4.65, 6.921, 3.166], [0.584, 2.715, 5.686], [4.998, 4.618, 8.127], [7.688, 2.831, 1.649], [1.448, 4.966, 7.11], [6.009, 6.088, 10.286], [9.4, 6.877, 8.598], [5.526, 3.152, 5.978], [3.328, 7.406, 5.422], [8.69, 1.507, 5.244], [1.594, 6.222, 10.026], [7.216, 5.064, 6.598], [4.74, 5.485, 5.505], [9.05, 4.858, 0.621], [1.283, 9.133, 5.445], [9.156, 4.173, 5.185], [3.878, 9.719, 4.821], [3.922, 0.893, 6.731], [7.186, 5.3, 3.829], [3.286, 0.782, 9.37]], "Si": [[7.341, 10.261, 9.742], [1.246, 2.608, 1.289], [2.468, 0.241, 0.112], [4.529, 0.526, 5.284], [3.334, 7.329, 2.205], [6.185, 3.985, 7.217], [4.807, 6.916, 4.805], [9.572, 2.745, 5.826], [8.92, 8.362, 8.274], [2.632, 8.729, 4.688], [7.573, 0.417, 4.725], [4.76, 5.556, 9.401], [8.023, 5.344, 5.187], [1.796, 3.509, 6.468], [3.86, 1.632, 2.399], [7.596, 8.152, 5.687], [2.353, 5.261, 0.455], [8.304, 2.253, 8.607], [1.013, 9.248, 7.085], [9.083, 3.299, 0.911], [6.877, 1.394, 1.778], [4.485, 3.946, 4.955], [2.77, 1.074, 7.86]]}}, "structure_relaxed_by_dft": {"cubic_cell_side_angstrom": 10.597, "positions_angstrom": {"La": [[10.321, 5.081, 9.125], [6.201, 4.874, 1.932]], "Mg": [[2.768, 6.46, 7.148], [5.328, 7.969, 10.097], [2.415, 7.916, 9.651]], "O": [[8.106, 9.485, 4.881], [9.106, 2.649, 9.978], [8.559, 6.888, 5.35], [7.269, 0.707, 3.152], [7.381, 0.469, 0.572], [2.441, 8.323, 3.124], [10.306, 2.675, 1.825], [1.327, 1.374, 0.288], [2.549, 2.59, 2.283], [9.344, 2.751, 7.467], [4.008, 6.873, 8.782], [1.591, 0.076, 7.489], [8.501, 9.118, 9.651], [3.795, 4.778, 10.523], [4.157, 1.392, 3.961], [1.823, 9.471, 10.43], [4.76, 3.937, 3.404], [6.971, 3.135, 8.371], [3.877, 7.825, 0.796], [7.608, 8.42, 7.274], [10.045, 9.228, 7.417], [7.835, 0.734, 8.597], [6.149, 0.458, 5.465], [2.983, 3.594, 5.385], [6.055, 7.809, 5.257], [3.432, 0.34, 1.447], [2.527, 5.929, 1.964], [5.905, 9.632, 9.559], [1.359, 3.987, 0.456], [5.348, 1.967, 1.707], [1.799, 8.016, 7.764], [2.222, 2.585, 7.746], [4.666, 6.924, 3.167], [0.572, 2.722, 5.683], [4.968, 4.598, 8.139], [7.687, 2.832, 1.643], [1.458, 4.953, 7.109], [5.996, 6.075, 10.279], [9.392, 6.898, 8.536], [5.55, 3.185, 5.982], [3.324, 7.403, 5.402], [8.685, 1.506, 5.239], [1.567, 6.23, 10.065], [7.209, 5.096, 6.649], [4.737, 5.495, 5.517], [9.033, 4.848, 0.661], [1.269, 9.1, 5.434], [9.122, 4.174, 5.212], [3.866, 9.72, 4.856], [3.945, 0.947, 6.705], [7.153, 5.304, 3.876], [3.341, 0.797, 9.347]], "Si": [[7.33, 10.256, 9.737], [1.252, 2.596, 1.296], [2.499, 0.251, 0.074], [4.547, 0.522, 5.28], [3.35, 7.33, 2.203], [6.182, 3.999, 7.25], [4.809, 6.923, 4.802], [9.563, 2.748, 5.834], [8.923, 8.394, 8.256], [2.624, 8.724, 4.68], [7.582, 0.413, 4.711], [4.737, 5.555, 9.414], [8.001, 5.354, 5.225], [1.791, 3.504, 6.472], [3.869, 1.603, 2.379], [7.601, 8.162, 5.684], [2.339, 5.273, 0.492], [8.299, 2.251, 8.614], [1.019, 9.226, 7.075], [9.089, 3.292, 0.916], [6.879, 1.397, 1.764], [4.496, 3.96, 4.964], [2.8, 1.075, 7.851]]}}, "run_times": ["a learned potential's quench at 7 K/ps in LAMMPS, 4 melts to a run, 4 runs (398 to 400 atoms): 2,410 to 3,848 s each on 4 vCPUs (AMD EPYC).", "a learned potential's quench of 6 small cells in LAMMPS (80 atoms): 170 s on 4 vCPUs (Intel Xeon).", "r²SCAN relaxation, 6 runs (80 atoms): 35 to 119 s each on 16 vCPUs (Intel Xeon).", "r²SCAN single point, 6 runs (80 atoms): 7 to 14 s each on 16 vCPUs (Intel Xeon).", "HSE06 single point, 6 runs (80 atoms): 18 to 39 s each on 16 vCPUs (Intel Xeon)."]}